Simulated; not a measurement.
{"capacitor": "A film of wurtzite AlN (0001), 8 cation planes thick, at the polar bulk's lattice, between W(110) electrodes, polarised upwards, with one N moved from the film's outermost layer into the electrode at the bottom face", "model": "It's a periodic stack at 0 K, which starts as one domain with abrupt, coherent interfaces, though the search may move their outermost anions. One slab of the electrode joins the film's top to the next image's bottom, which shorts the capacitor. The cell's area is 41.6 Å², each plane has 5 of the film's cations, and the electrodes are strained onto it. Unless a change is named, the film starts stoichiometric, in whole bilayers. Polarisation is counted from the flat, layered form's, so it points to the metal-polar face.", "method": "Plane-wave PAW DFT in VASP 6.6.1 at 520 eV, with 4 irreducible k-points, Gaussian smearing of 0.15 eV and no spin. For each face the learned potential PET-MAD proposed structures, from a basin-hopping search of the registry and the outermost atoms' places, at one orientation of the electrode. Where it found several low ones, they were ranked by three DFT steps each, in a film of 6 cation planes whose middle was held as in the bulk. The whole stack's atoms and its third cell vector were then relaxed in r²SCAN+rVV10, with PET-MAD proposing the steps. Every other method is a single point on that structure. In that relaxed stack PET-MAD tried 5 anions to take and 24 places for the atom. After three DFT steps its best starts had 0.00 eV and 0.05 eV over the one that was relaxed in r²SCAN+rVV10, as a neutral cell. The defect repeats every 42 Å² (2.4×10¹⁴ cm⁻²), with its nearest image 5.4 Å away. A defect can trade electrons with the electrodes, and a charged one is then a sheet of charge, which can cost more than a dilute one would. No atom enters or leaves the cell. Where atoms took each other's sites, the defect is given where it ended. The emptied site is carried with the cation planes beside it. The bands' shifts are those of the electrostatic potential at the cations. A barrier is the distance from the Fermi level to the film's band edge, extrapolated to its outermost cations along the straight line of the electrostatic potential at its middle's atoms, whose slope is the field. In a polar (001) fluorite that line is fitted with a tail from each face, which falls to 31% a plane, so its field is the one that the middle would have without the faces' distortions. r²SCAN+rVV10's edges are those of a crystal that repeats the film's middle, on a Γ-centred mesh and without spin–orbit coupling. A layer's offset is null where it lacks a fifth or more of the bulk's anions.", "known_errors": "These energies have no measured values to be checked against. Faces of nearly the same energy can have very different barriers, and the search can miss a lower one. Between HfO₂, Hf₀.₅Zr₀.₅O₂ and ZrO₂ on one electrode, beyond the usual shift between those films, 30% of the barriers differed by over 0.25 eV (14% of their mean), and the worst by 2.5 eV, which can reverse the change on switching. So such a difference may come from the face that was found, and not from the film or electrode.", "numerical_checks": "The relaxation took 8 DFT points, and left a largest force of 0.021 eV/Å. A single point with spin ended with no moment over 0.05 µB.", "the_film's_bulk": {"lattice": "stress-free", "atoms_in_its_cell": 4, "that_cell's_r²SCAN+rVV10_edges_A": [3.101, 3.101, 4.968], "angles_deg": [90.0, 90.0, 120.0], "gaps_eV": {"r²SCAN+rVV10": 4.93, "PBEsol": 4.22, "LDA": 4.32, "RPBE": 4.34, "TASK": 6.01, "HSE06": 5.67}, "the_polar_phase's_r²SCAN+rVV10_polarisation_across_the_film_uC_per_cm2": 135.2, "its_PBEsol_optical_permittivity": 4.7}, "the_electrodes": {"crystal": "bcc W", "face": "W(110)", "r²SCAN+rVV10_bulk_a_b_c_A": [3.153, 3.153, 3.153], "principal_strains_to_fit_the_film_percent": [0.4, -1.7], "atomic_planes": 5, "atoms_in_its_first_plane": {"W": 6}}, "energy_to_make_it_eV": {"r²SCAN+rVV10": 3.74, "PBEsol": 3.05, "LDA": 2.99, "RPBE": 3.57, "the_methods_agree_in_sign": "yes", "PBEsol_on_a_finer_k-mesh": 2.95}, "without_the_defect": {"outcome": "It stays polar, with 102% of the bulk's polarisation across its middle.", "r²SCAN+rVV10_barriers_at_the_bottom_and_top_eV": {"for_electrons": [2.1, 2.96], "for_holes": [2.85, 1.99]}, "r²SCAN+rVV10_upward_field_MV_per_cm": 4.9}, "r²SCAN+rVV10_surroundings": {"the_emptied_site": {"height_above_the_bottom_cation_plane_A": -0.48, "its_nearest_atoms_before_A": "Al 1.84; Al 1.85; Al 1.87; W 2.20; Al 2.95; N 2.95; N 2.99; N 3.00", "and_after_A": "Al 1.72; Al 1.75; Al 1.76; W 1.91; N 2.91; N 2.96; N 2.96; Al 2.99"}, "the_moved_or_added_atom": {"height_above_the_bottom_cation_plane_A": -3.52, "its_nearest_atoms_A": "W 1.93; W 2.00; W 2.14; W 2.17; W 2.20; W 2.25", "Bader_charge_e": -1.46, "depth_past_the_electrode's_first_plane_of_metal_A": 1.07}, "electrons_that_the_electrode's_own_atoms_gain_at_the_bottom_and_top_by_Bader": [-0.55, -0.05], "cation_planes_from_the_bottom": {"height_A": [0.0, 2.48, 4.97, 7.46, 9.95, 12.43, 14.92, 17.45], "cations'_offset_above_their_layer's_anions_A": [null, 0.59, 0.6, 0.6, 0.6, 0.6, 0.6, 0.64], "that_offset_in_the_bulk_A": [0.59, 0.59, 0.59, 0.59, 0.59, 0.59, 0.59, 0.59], "states_at_the_Fermi_level_per_eV_and_cation": [0.019, 0.0012, 0.00012, 1.6e-05, 4.7e-05, 0.0006, 0.0043, 0.021], "cations'_mean_Bader_charge_e": [2.1, 2.4, 2.4, 2.4, 2.4, 2.4, 2.39, 2.2], "that_offset_without_the_defect_A": [0.6, 0.6, 0.6, 0.6, 0.6, 0.6, 0.6, 0.64], "the_defect's_shift_of_the_bands_against_the_Fermi_level_eV": [-0.16, 0.01, 0.03, 0.02, 0.02, 0.01, 0.01, 0.01]}}, "r²SCAN+rVV10_structure": {"formula": "N40Al40W30", "cell_A": [[0.0, 5.371, 0.0], [-7.752, 2.685, 0.0], [4.052, -0.497, 31.512]], "only_these_atoms_are_printed": "those within 4.5 Å of the defect", "the_emptied_site_x_y_z_A": [-1.6, 1.03, -0.48], "atoms_x_y_z_A": "W -6.97 4.88 -7.02; W -4.36 3.07 -7.02; W -4.37 5.77 -7.01; W -5.73 3.88 -4.93; W -0.50 3.11 -4.75; W -3.03 2.23 -4.74; W -5.66 6.67 -4.74; W -3.07 4.96 -4.72; W -0.50 0.40 -4.70; N -4.96 5.06 -3.52; W -4.15 3.23 -2.68; W -6.94 5.00 -2.55; W -6.87 7.70 -2.51; W -1.64 3.98 -2.40; W -1.72 1.24 -2.37; W -4.30 6.25 -2.15; N -7.71 6.42 -0.71; N -6.26 3.70 -0.61; N -3.12 3.68 -0.59; N -4.63 6.31 -0.19; Al -0.12 0.20 -0.07; Al -1.56 2.70 -0.06; Al -4.69 2.80 0.02; Al -2.99 5.44 0.03; Al -6.23 5.47 0.08; N -0.03 0.10 1.85; N -1.55 2.78 1.85; N -4.67 2.83 1.91; N -3.05 5.46 1.92; N -6.25 5.46 1.94; Al -4.65 6.37 2.42; Al -3.10 3.68 2.49; Al -0.03 3.69 2.49; Al -6.23 3.68 2.50; Al -1.54 1.00 2.51"}, "notes_on_the_results": {"doubts": ["At one face or both, the electrode's atoms moved by a median of up to 0.3 Å against the film, so the energy includes its sliding or rearranging."]}, "run_times": ["r²SCAN+rVV10 relaxation of the film's bulk crystal in VASP (4 atoms): 126 s on 32 vCPUs (AMD EPYC).", "r²SCAN+rVV10, PBEsol, LDA, RPBE, TASK band edges of the film's bulk crystal in VASP (4 atoms): 22 s on 32 vCPUs (AMD EPYC).", "HSE06 band edges of the film's bulk crystal in VASP (4 atoms): 49 s on 32 vCPUs (AMD EPYC).", "r²SCAN+rVV10 Berry phases and PBEsol optical permittivity of the film's bulk crystal in VASP (4 atoms): 206 s on 32 vCPUs (Intel Xeon).", "r²SCAN+rVV10 relaxation of an electrode's bulk crystal in VASP (2 atoms): 181 s on 16 vCPUs (AMD EPYC).", "search for an interface's structure with the learned potential PET-MAD, 2 runs (70 atoms): 267 to 403 s each on 32 vCPUs (AMD EPYC).", "first relaxation of a capacitor with the learned potential PET-MAD, 3 runs (90 to 110 atoms): 15 to 25 s each on 8 vCPUs (AMD EPYC, Intel Xeon).", "r²SCAN+rVV10 relaxation of a capacitor in VASP, with steps from PET-MAD, 6 runs (90 to 110 atoms): 785 to 2,093 s each on 32 vCPUs (AMD EPYC, Intel Xeon).", "search for a defect's site with the learned potential PET-MAD, 2 runs (110 atoms): 148 to 167 s each on 32 vCPUs (AMD EPYC).", "r²SCAN+rVV10 single point of a capacitor in VASP, with Bader charges by critic2, 2 runs (110 atoms): 388 to 431 s each on 32 vCPUs (AMD EPYC, Intel Xeon).", "PBEsol, LDA, RPBE single points of a capacitor in VASP, 2 runs (110 atoms): 323 to 363 s each on 32 vCPUs (AMD EPYC).", "PBEsol single point of a capacitor in VASP, 2 runs (110 atoms): 278 to 301 s each on 32 vCPUs (AMD EPYC).", "r²SCAN+rVV10 single point of a capacitor with spin in VASP, 2 runs (110 atoms): 674 to 971 s each on 32 vCPUs (AMD EPYC).", "TASK single point of a capacitor in VASP (110 atoms): 414 s on 32 vCPUs (AMD EPYC).", "r²SCAN+rVV10 band edges and Berry phase of a crystal that repeats the film's middle in VASP (4 atoms): 57 s on 32 vCPUs (AMD EPYC)."]}